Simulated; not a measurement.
{"formula": "Ba7Al4Bi9", "space_group": "Pmmn", "property": "Bader charges", "method": {"name": "r²SCAN+rVV10, with Bader's analysis of the density", "program": "our DFT code", "known_error": "In our tests on over 100 crystals, our DFT code's and VASP's mean charges of an element differed by 0.01 e in the median, and by about 0.3 e at most, in perchlorates, where our DFT code's match a calculation with all the electrons."}, "notes": ["Sites are numbered by element in the order of the structure's list, and are given only where an element's atoms differ by 0.05 e or more.", "A Bader charge is not an oxidation state: in a salt it's usually smaller, and in an alloy it also counts how the atoms share the space.", "Our own script averages the atoms' charges, and gives any maximum of the density on a bond between two like atoms of a non-metal or metalloid to those atoms.", "Electrons between the atoms, as in an electride, count as an atom's unless the density has a maximum there.", "The values leave out spin–orbit coupling."], "values": {"mean_charges_e": {"Ba": 1.3, "Al": 1.29, "Bi": -1.58}, "charges_of_unlike_sites_e": {"Ba1": 1.22, "Ba2": 1.33, "Ba3": 1.31, "Al1": 1.32, "Al2": 1.25, "Bi1": -1.67, "Bi2": -1.34, "Bi3": -1.36, "Bi4": -1.74, "Bi5": -1.6}, "mean_basin_volumes_Å3": {"Ba": 31.2, "Al": 13.9, "Bi": 52.2}}, "structure": {"origin_choice": 2, "cell": {"a": 11.152, "b": 18.31, "c": 7.28}, "sites": [["Ba", "2a", 0.25, 0.25, 0.0795], ["Ba", "4e", 0.25, 0.5418, 0.0409], ["Ba", "8g", 0.0204, 0.626, 0.5426], ["Al", "4e", 0.25, 0.1208, 0.7413], ["Al", "4f", 0.5685, 0.25, 0.9466], ["Bi", "2a", 0.25, 0.25, 0.5426], ["Bi", "2b", 0.25, 0.75, 0.3231], ["Bi", "2b", 0.25, 0.75, 0.7854], ["Bi", "4e", 0.25, 0.005, 0.5157], ["Bi", "8g", 0.0418, 0.1149, 0.9579]], "relaxed_in": "r²SCAN+rVV10", "starting_structure": "a guess, made by putting other elements into another crystal's structure, and relaxing or resizing it with learned potentials"}, "ground_state": {"method": "r²SCAN+rVV10", "program": "our DFT code", "energy_above_hull_meV_per_atom": 0, "magnetic_order": "none"}, "run_times": {"this_property": ["Our DFT code, r²SCAN+rVV10 single point with Bader charges (40 atoms, 60 k-points): 1.8 min on 16 vCPUs (Intel Xeon)."]}}